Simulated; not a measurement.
{"material": "Cmcm Sr₃Sn₂O₇(100) on Fdd2 Sr₃P₄(110)", "family": "junctions of semiconductors and insulators", "design": {"substrate": "Sr3P4", "film": "Sr3Sn2O7", "fit": 1}, "method": "One abrupt interface between two stoichiometric slabs in vacuum, at 0 K, with the film strained to the substrate. Indices are on the axes of each space group's standard setting. Each crystal was relaxed beforehand in r²SCAN+rVV10 in VASP. The learned potential PET-MAD ranked its faces and endings, and with D3 chose the arrangement, and but for magnetic metals and some other magnets set the film's thinning and inner displacements and each slab's far face, which DFT holds as they are. r²SCAN+rVV10 in our DFT code (PAW, 480 eV, dipole correction) relaxed up to 6 Å on each side of the interface, and the same atoms of each slab alone, for up to three pairs of endings. The values are those of the pair with the highest work of separation less the cost of its two cuts, which is the potential's less what the bare slabs gain in DFT. Band edges are those of the unstrained bulk crystals in HSE06, plus any spin–orbit shift from r²SCAN in VASP, lined up by the atoms' potentials in each slab's middle, and followed to the interface along any field there.", "check_against_measurements": {"summary": "The valence offsets were compared with published measurements on 103 pairs, whatever face was measured, and the conduction offsets on 40, many of them derived from measured gaps. They were 0.91 and 0.93 eV off (root mean square). Half of the valence offsets were within 0.38 eV, but 19 missed by over 1 eV, and the worst by 3.9 eV. Sorted afterwards, those with a face that is said to be made neutral by a partly filled plane, or with a warning of a field, did no better than predicting no change, and those with a gap of over 6 eV were about 1.2 eV off. The work and the dipole are unchecked. About a fifth of the library was added after this comparison: most of its magnets, ordered alloys and semimetals, every crystal of over 24 atoms, and those with Pr, Nd or a noble gas.", "properties": {"valence offset": {"bar": "missed, with a mean error in a change of 0.92 eV, against a bar of 0.35 and 1.76 for predicting no change", "least_change_taken_as_resolved": "0.95 eV"}, "conduction offset": {"bar": "missed, with a mean error in a change of 0.70 eV, against a bar of 0.35 and 1.42 for predicting no change", "least_change_taken_as_resolved": "0.95 eV"}}}, "known_limit": "Our DFT code often warns that a k-mesh, which is shifted off Γ, lacks the crystal's symmetry. For 107 bulk crystals with that warning, the HSE06 gaps were within 0.1 eV of VASP's. Its effect on the slabs is untested.", "warnings": ["Nothing tests how far the two crystals would react in time, or whether this interface could be grown. Other faces, endings or oxygen contents can give very different values."], "substrate": {"formula": "Sr3P4", "space_group": "Fdd2", "lattice_lengths_A": [14.271, 17.356, 5.837], "face": "(110)", "cells_in_the_ending": 1, "outer_planes_before_relaxing": "P, Sr₂ at 0.7 Å, P₃ at 1.7 Å, Sr₂ at 2.6 Å", "on_the_relaxed_bare_face": "each element's outermost atom lies at a depth of 0.0 Å for P and 0.7 Å for Sr", "hse06_gap_eV": 1.5, "r2scan_rvv10_gap_without_spin_orbit_coupling_eV": 1.08, "spin_orbit_coupling_included": true, "bare_ionisation_energy_eV": 3.95, "bare_electron_affinity_eV": 2.45}, "film": {"formula": "Sr3Sn2O7", "space_group": "Cmcm", "lattice_lengths_A": [20.533, 5.791, 5.709], "face": "(100)", "cells_in_the_ending": 1, "outer_planes_before_relaxing": "Sr₂O₂, Sn₂O₂ at 1.9 Å, O₂ at 2.3 Å", "on_the_relaxed_bare_face": "each element's outermost atom lies at a depth of 0.0 Å for O, 0.2 Å for Sr and 2.0 Å for Sn", "note": "The lattice lengths are the unstrained crystal's, and the bare levels the strained film's.", "hse06_gap_eV": 4.13, "r2scan_rvv10_gap_without_spin_orbit_coupling_eV": 3.16, "spin_orbit_coupling_included": true, "bare_ionisation_energy_eV": 5.28, "bare_electron_affinity_eV": 1.15}, "fit": "2 cells of Sr₃Sn₂O₇(100) on 1 of Sr₃P₄(110), with [010] along [001], in 65.6 Å² and 152 atoms; the film is strained by +0.8% and −1.6% in the plane and +0.4% along its normal", "values": {"valence_offset_eV": -2.32, "conduction_offset_eV": 0.31, "work_of_separation_J_per_m2": 0.76, "shortest_distance_across_A": 2.42, "interface_dipole_eV": -0.99, "alignment": "straddling (type I), with the lower conduction edge in Sr₃P₄ and the higher valence edge in Sr₃P₄"}, "standard_errors": {}, "definitions": {"valence_offset_eV": "The film's valence edge less the substrate's.", "conduction_offset_eV": "The film's conduction edge less the substrate's.", "work_of_separation_J_per_m2": "The energy to part the interface into two relaxed slabs, with the film still strained.", "shortest_distance_across_A": "The shortest distance between an atom of the substrate and one of the film.", "interface_dipole_eV": "How far joining raises the film's levels against the substrate's, from where a common vacuum level puts them."}, "search": ["the learned potential PET-MAD, with D3's dispersion, relaxed 32 placings, and has a work of separation of 0.86 J/m² for this one", "Sr₃P₄ ends, before relaxing and in one cell of its face, in P, Sr₂ at 0.7 Å, P₃ at 1.7 Å, Sr₂ at 2.6 Å", "Sr₃Sn₂O₇ ends, before relaxing and in one cell of its face, in Sr₂O₂, Sn₂O₂ at 1.9 Å, O₂ at 2.3 Å"], "other_endings": [], "bonding": "shortest distance across 2.42 Å (O–Sr, the film's atom first); contacts within 1.17 times their covalent radii and 0.7 Å of both atoms' shortest: O–Sr 3.0 per nm² at 2.42–2.47 Å, Sr–P 3.0 per nm² at 2.86–3.39 Å", "structure": {"cell_A": [[5.837, 0.0, 0.0], [0.0, 11.235, 0.0], [0.0, 0.0, 56.0]], "symbols": "P Sr Sr P P P Sr Sr P P P Sr Sr P P Sr Sr P P P Sr Sr P P P Sr Sr P P Sr Sr P P P Sr Sr P P P Sr Sr P P Sr Sr P P P Sr Sr P P P Sr Sr P O O Sr Sr O O Sn Sn O O Sr Sr O O O O Sn Sn O O Sr Sr O O O O Sr Sr O O Sn Sn O O Sr Sr O O O O Sn Sn O O Sr Sr O O O O Sr Sr O O Sn Sn O O Sr Sr O O O O Sn Sn O O Sr Sr O O O O Sr Sr O O Sn Sn O O Sr Sr O O O O Sn Sn O O Sr Sr O O", "substrate_atoms": 56, "positions_from_the_learned_potential_A": [[1.22, 2.71, 7.13], [1.42, 5.53, 7.94], [0.05, 0.09, 7.91], [5.67, 3.04, 8.8], [2.83, 10.35, 8.71], [1.48, 8.57, 8.68], [2.85, 2.29, 9.63], [4.36, 8.09, 9.89], [1.45, 7.2, 10.53], [2.93, 5.51, 10.49], [5.81, 1.63, 10.64], [0.01, 4.58, 11.53], [1.48, 10.21, 11.54], [1.43, 1.93, 12.31], [4.32, 9.47, 12.6], [4.39, 1.21, 13.31], [2.93, 6.79, 13.36], [2.91, 9.78, 14.29], [5.78, 5.91, 14.29], [4.37, 4.19, 14.31], [5.82, 9.06, 15.19], [1.44, 3.45, 15.19], [4.37, 2.7, 16.07], [5.78, 0.98, 16.09], [2.91, 8.35, 16.09], [2.93, 0.11, 17.02], [4.39, 5.68, 17.07], [4.32, 8.66, 17.78], [1.4, 4.93, 18.11], [1.47, 7.91, 18.82], [0.01, 2.26, 18.87], [5.83, 5.25, 19.8], [2.86, 1.38, 19.8], [1.45, 10.9, 19.82], [2.9, 4.53, 20.7], [4.36, 10.15, 20.7], [1.45, 9.4, 21.58], [2.86, 7.68, 21.6], [5.83, 3.82, 21.6], [0.01, 6.81, 22.53], [1.47, 1.15, 22.58], [1.41, 4.15, 23.29], [4.38, 0.43, 23.45], [4.4, 3.39, 24.4], [2.97, 8.96, 24.37], [2.97, 0.74, 25.15], [5.82, 8.02, 25.49], [4.31, 6.37, 25.47], [0.09, 11.17, 26.0], [1.37, 5.45, 26.08], [4.27, 4.99, 27.27], [5.67, 3.22, 27.27], [2.93, 10.68, 26.97], [2.95, 2.24, 28.09], [3.75, 8.06, 28.14], [4.6, 10.88, 28.42], [3.56, 5.35, 48.87], [5.78, 8.13, 48.87], [0.18, 5.35, 48.66], [3.32, 8.14, 48.66], [1.75, 6.74, 47.12], [1.75, 3.93, 47.14], [3.2, 5.34, 46.87], [0.3, 8.15, 46.87], [4.67, 6.75, 46.54], [4.67, 3.94, 46.55], [3.22, 8.15, 44.84], [0.28, 5.34, 44.84], [0.7, 8.15, 44.85], [2.8, 5.33, 44.85], [4.67, 6.74, 43.13], [4.66, 3.94, 43.13], [0.29, 8.15, 42.83], [3.2, 5.34, 42.83], [1.75, 6.75, 42.58], [1.75, 3.94, 42.57], [3.28, 8.15, 41.0], [0.22, 5.34, 41.0], [5.8, 8.15, 40.8], [3.53, 5.34, 40.8], [0.61, 5.35, 38.61], [2.89, 8.14, 38.61], [3.14, 5.34, 38.41], [0.36, 8.15, 38.41], [4.67, 6.74, 36.82], [4.67, 3.94, 36.83], [0.29, 5.34, 36.58], [3.21, 8.15, 36.58], [1.75, 6.75, 36.27], [1.75, 3.94, 36.28], [0.29, 8.18, 34.61], [3.21, 5.37, 34.59], [3.61, 8.1, 34.56], [5.75, 5.25, 34.52], [1.55, 6.93, 32.83], [1.97, 4.14, 32.76], [3.23, 8.09, 32.55], [0.28, 5.31, 32.48], [4.45, 6.51, 32.32], [4.85, 3.72, 32.17], [0.46, 8.09, 30.8], [3.11, 5.22, 30.67], [2.98, 8.06, 30.42], [0.65, 5.56, 30.5], [3.56, 10.97, 48.87], [5.78, 2.52, 48.87], [0.18, 10.97, 48.66], [3.32, 2.53, 48.66], [1.75, 1.12, 47.12], [1.75, 9.55, 47.14], [3.2, 10.96, 46.87], [0.3, 2.53, 46.87], [4.67, 1.13, 46.54], [4.67, 9.56, 46.55], [3.22, 2.53, 44.84], [0.28, 10.96, 44.84], [0.7, 2.54, 44.85], [2.8, 10.95, 44.85], [4.67, 1.13, 43.13], [4.66, 9.55, 43.13], [0.29, 2.53, 42.83], [3.2, 10.96, 42.83], [1.75, 1.13, 42.58], [1.75, 9.56, 42.57], [3.28, 2.53, 41.0], [0.22, 10.96, 41.0], [5.8, 2.53, 40.8], [3.53, 10.96, 40.8], [0.61, 10.96, 38.61], [2.89, 2.53, 38.61], [3.14, 10.96, 38.41], [0.36, 2.53, 38.41], [4.67, 1.13, 36.82], [4.67, 9.55, 36.83], [0.29, 10.96, 36.58], [3.21, 2.53, 36.58], [1.75, 1.13, 36.27], [1.75, 9.56, 36.28], [0.28, 2.59, 34.58], [3.2, 11.0, 34.59], [3.6, 2.53, 34.54], [5.73, 10.91, 34.56], [1.58, 1.29, 32.82], [1.9, 9.65, 32.81], [3.19, 2.53, 32.51], [0.26, 10.94, 32.56], [4.47, 0.95, 32.31], [4.81, 9.35, 32.32], [0.22, 2.27, 30.57], [3.04, 10.84, 30.85], [2.82, 2.54, 30.43], [0.64, 10.97, 30.59]], "relaxed_positions_A": [[1.22, 2.71, 7.13], [1.42, 5.53, 7.94], [0.05, 0.09, 7.91], [5.67, 3.04, 8.8], [2.83, 10.35, 8.71], [1.48, 8.57, 8.68], [2.85, 2.29, 9.63], [4.36, 8.09, 9.89], [1.45, 7.2, 10.53], [2.93, 5.51, 10.49], [5.81, 1.63, 10.64], [0.01, 4.58, 11.53], [1.48, 10.21, 11.54], [1.43, 1.93, 12.31], [4.32, 9.47, 12.6], [4.39, 1.21, 13.31], [2.93, 6.79, 13.36], [2.91, 9.78, 14.29], [5.78, 5.91, 14.29], [4.37, 4.19, 14.31], [5.82, 9.06, 15.19], [1.44, 3.45, 15.19], [4.37, 2.7, 16.07], [5.78, 0.98, 16.09], [2.91, 8.35, 16.09], [2.93, 0.11, 17.02], [4.39, 5.68, 17.07], [4.32, 8.66, 17.78], [1.4, 4.93, 18.11], [1.47, 7.91, 18.82], [0.01, 2.26, 18.87], [5.83, 5.25, 19.8], [2.86, 1.38, 19.8], [1.45, 10.9, 19.82], [2.9, 4.53, 20.7], [4.36, 10.15, 20.7], [1.45, 9.4, 21.58], [2.86, 7.68, 21.6], [5.83, 3.82, 21.6], [0.01, 6.81, 22.53], [1.47, 1.15, 22.58], [1.41, 4.14, 23.29], [4.37, 0.42, 23.46], [4.41, 3.36, 24.4], [2.96, 8.97, 24.36], [2.95, 0.75, 25.17], [5.81, 8.0, 25.55], [4.31, 6.33, 25.47], [0.05, 11.15, 26.0], [1.37, 5.43, 26.09], [4.29, 4.97, 27.3], [5.69, 3.2, 27.32], [2.89, 10.66, 26.98], [2.96, 2.23, 28.07], [3.72, 8.05, 28.1], [4.55, 10.85, 28.44], [3.55, 5.34, 48.89], [5.78, 8.13, 48.89], [0.17, 5.34, 48.68], [3.32, 8.14, 48.68], [1.74, 6.74, 47.14], [1.75, 3.93, 47.15], [3.2, 5.33, 46.89], [0.29, 8.14, 46.89], [4.66, 6.74, 46.56], [4.67, 3.93, 46.57], [3.22, 8.14, 44.86], [0.27, 5.34, 44.86], [0.69, 8.15, 44.87], [2.8, 5.33, 44.87], [4.66, 6.74, 43.15], [4.66, 3.93, 43.15], [0.29, 8.15, 42.85], [3.2, 5.34, 42.85], [1.75, 6.74, 42.6], [1.74, 3.93, 42.59], [3.27, 8.14, 41.02], [0.22, 5.34, 41.02], [5.8, 8.14, 40.81], [3.52, 5.34, 40.81], [0.6, 5.34, 38.63], [2.89, 8.14, 38.63], [3.14, 5.34, 38.42], [0.35, 8.14, 38.43], [4.66, 6.74, 36.84], [4.66, 3.93, 36.85], [0.28, 5.33, 36.6], [3.21, 8.15, 36.59], [1.74, 6.74, 36.29], [1.75, 3.93, 36.3], [0.28, 8.17, 34.61], [3.2, 5.37, 34.59], [3.6, 8.09, 34.59], [5.75, 5.25, 34.55], [1.54, 6.92, 32.86], [1.95, 4.12, 32.78], [3.22, 8.07, 32.57], [0.28, 5.3, 32.5], [4.42, 6.46, 32.37], [4.86, 3.69, 32.2], [0.45, 8.1, 30.78], [3.09, 5.21, 30.67], [2.97, 8.05, 30.45], [0.65, 5.58, 30.54], [3.55, 10.96, 48.89], [5.78, 2.51, 48.89], [0.17, 10.96, 48.68], [3.32, 2.52, 48.68], [1.74, 1.12, 47.14], [1.75, 9.55, 47.15], [3.2, 10.95, 46.89], [0.29, 2.53, 46.89], [4.66, 1.12, 46.56], [4.67, 9.55, 46.57], [3.22, 2.53, 44.86], [0.27, 10.96, 44.86], [0.69, 2.53, 44.87], [2.8, 10.95, 44.87], [4.66, 1.12, 43.15], [4.66, 9.55, 43.15], [0.29, 2.53, 42.85], [3.2, 10.95, 42.85], [1.75, 1.13, 42.6], [1.74, 9.55, 42.59], [3.27, 2.53, 41.02], [0.22, 10.96, 41.02], [5.8, 2.53, 40.81], [3.52, 10.96, 40.81], [0.6, 10.96, 38.63], [2.89, 2.52, 38.63], [3.14, 10.95, 38.42], [0.35, 2.53, 38.43], [4.66, 1.12, 36.84], [4.66, 9.55, 36.85], [0.28, 10.95, 36.6], [3.21, 2.53, 36.59], [1.74, 1.12, 36.29], [1.75, 9.55, 36.3], [0.28, 2.59, 34.57], [3.19, 11.0, 34.59], [3.59, 2.53, 34.56], [5.72, 10.9, 34.59], [1.6, 1.26, 32.87], [1.89, 9.63, 32.84], [3.19, 2.52, 32.53], [0.26, 10.92, 32.59], [4.47, 0.93, 32.36], [4.82, 9.32, 32.36], [0.21, 2.23, 30.55], [3.04, 10.83, 30.87], [2.82, 2.52, 30.47], [0.64, 10.96, 30.64]], "largest_force_eV_per_A": 0.015}, "run_times": ["structure search with the learned potential PET-MAD and D3 (152 atoms): 477 s on 16 vCPUs (AMD EPYC).", "r²SCAN+rVV10 potentials and edges of a bulk crystal in our DFT code, 2 runs (14 to 24 atoms): 8 to 11 s each on 16 vCPUs (AMD EPYC).", "HSE06 band edges of a bulk crystal in our DFT code (14 atoms): 17 s on 16 vCPUs (AMD EPYC).", "HSE06 band edges of a bulk crystal in our DFT code (24 atoms): 8 s on 60 vCPUs (AMD EPYC).", "r²SCAN+rVV10 relaxation of a slab in our DFT code, 3 runs (56 to 152 atoms): 65 to 762 s each on 16 vCPUs (AMD EPYC, Intel Xeon).", "r²SCAN+rVV10 single point of a slab in our DFT code, 3 runs (56 to 152 atoms): 25 to 217 s each on 16 vCPUs (AMD EPYC)."]}